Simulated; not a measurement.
{"property": "nucleation of a metal on a surface: a small cluster, flat against heaped", "metal": "Mg", "atoms": 6, "substrate": "Al(111)", "series": ["Mg clusters on Al(111), by the number of atoms", "Clusters of 6 atoms on Al(111), by the metal", "Clusters of 6 Mg atoms, by the substrate"], "slab": "The slab was cut from the bulk crystal, and its lowest 32 atoms are held. Its cell has 64 atoms.", "method": "Plane-wave PAW DFT, with a dipole correction, a 3×3 k-mesh and 0.15 eV of Gaussian smearing, from which the energies are extrapolated to none. r²SCAN+rVV10 (cutoff 450 eV) chose the structures. RPBE (420 eV) and PBEsol (420 eV) relaxed those again wherever they give a value, with no wider search. Each of these has its own lattice constant. In the DFT code each final energy had a search for lower electronic states with collinear spins, which doesn't try every magnetic order. There is no spin–orbit, zero-point or thermal term, and no vibrations were calculated. The free atom is in each method's lowest state, which needn't be the real atom's.", "search": "The learned potentials PET-MAD-S v1.6.0 and PET-OMat-S v1.0.0 (with D3) relaxed 200 random, grown and altered starts, and any that split or came within 4.3 Å of its periodic image was dropped. r²SCAN+rVV10 at 450 eV on a 2×2 k-mesh shifted off Γ began to relax 13 of their low structures, and went on with 7, of which 4 had the full settings. A potential also chose some of the relaxations' steps, but every structure here ends on DFT's own forces (at most 0.06 eV/Å, or 0.08 in the other relaxed methods).", "definitions": "A cluster is heaped if an atom sits on top of others, or stands over 1.2 Å above one and clearly further from the slab, so an upright one counts. Any other is called flat, and can be tilted, puckered or even three-dimensional. Either may be a saddle. One under which a bond of the slab has parted counts apart, as reacted. Reactions, alloying and defects weren't searched for. But for their difference, the energies are of the lower of flat and heaped, and a positive binding is a gain.", "known_errors": "This method missed our own marks against measurements. In r²SCAN+rVV10, dimers' binding on metals had a median error of 47% (0.09 eV; always guessing the measured median gives 34%), too strong in 6 of 14, with the right sign in 10 of 11 changes over 0.1 eV. Lone atoms' binding, nearly all on metals, had a median error of 26% (0.53 eV; always guessing the measured median gives 15%), too strong in 21 of 26, with the right sign in 48 of 62 changes over 0.1 eV. Whether the flat cluster of six is the lower gave the observed wetting in 50 of 59 pairs, and wrongly said 'wets' in 9 and 'does not wet' in 0, while guessing that metals alone are wetted gets 50. No nitride, silica or passivated face was among these. A search of twice the effort from another seed, on 25 random pairs of this sort, ended over 0.1 eV lower for 8 of 129 structures and as much higher for 1 (by at most 1.2 eV, or 11% of that one's binding against free atoms). It found 6 forms that the first hadn't, and missed 3. With a denser mesh (and a metal one layer thicker) or a wider sheet, the binding per atom of 12 clusters of four against free atoms moved by at most 0.09 eV (2%). Heaped less flat moved by at most 0.11 eV (10% of its mean size), but for one case whose new search missed the lowest heap, by 2.0 eV.", "energies_eV": {"heaped less flat, for the whole cluster (positive if flat is lower)": {"r²SCAN+rVV10": 0.23, "RPBE": 0.17, "PBEsol": 0.24}, "binding per atom, against lone adatoms": {"r²SCAN+rVV10": 0.35, "RPBE": 0.32, "PBEsol": 0.33}, "binding of the last atom, against a lone adatom": {"r²SCAN+rVV10": 0.46, "RPBE": 0.39, "PBEsol": 0.42}, "energy per atom over the bulk metal": {"r²SCAN+rVV10": 0.23, "RPBE": 0.21, "PBEsol": 0.19}, "binding per atom, against free atoms": {"r²SCAN+rVV10": 1.58, "RPBE": 1.12, "PBEsol": 1.53}, "binding against two clusters, of 4 and 2 atoms": {"r²SCAN+rVV10": 0.62, "RPBE": 0.52, "PBEsol": 0.57}, "binding against two clusters, of 3 and 3 atoms": {"r²SCAN+rVV10": 0.59, "RPBE": 0.55, "PBEsol": 0.6}}, "agreement_on_the_sign": {"heaped less flat, for the whole cluster (positive if flat is lower)": "all 3 methods agree", "binding per atom, against lone adatoms": "all 3 methods agree"}, "structures_in_r²SCAN+rVV10": {"surface_cell_ang": [[11.28, 0.0], [5.64, 9.77]], "flat": {"shape": "planar", "raised_atoms": 0, "distances_between_neighbours_ang": [3.04, 3.04, 3.04, 3.04, 3.04, 3.04, 3.1, 3.1, 3.1], "each_atom's_nearest_in_the_slab_ang": ["Al 2.93, Al 2.93, Al 3.01", "Al 2.93, Al 2.93, Al 3.01", "Al 2.79, Al 2.95, Al 2.95", "Al 2.79, Al 2.95, Al 2.96", "Al 2.93, Al 2.93, Al 3.01", "Al 2.79, Al 2.95, Al 2.96"], "heights_over_the_clean_slab's_highest_atom_but_H_ang": [2.46, 2.46, 2.35, 2.35, 2.46, 2.35], "largest_move_of_a_slab_atom_but_H_ang": 0.06, "atoms'_Hirshfeld_moments_muB": [0.0, 0.0, 0.0, 0.0, 0.0, 0.0], "moment_of_the_cell_muB": 0.0, "work_function_eV": 3.59, "binding_within_the_cluster_lifted_off_and_frozen_eV": 2.0, "binding_of_that_frozen_cluster_to_the_slab_eV": 7.49, "distance_to_its_periodic_image_ang": 5.2, "atoms_from_its_middle_ang": ["Mg 0.00 -1.79 0.06", "Mg 1.55 0.90 0.06", "Mg 3.04 -1.75 -0.06", "Mg -3.03 -1.76 -0.06", "Mg -1.55 0.89 0.06", "Mg -0.01 3.51 -0.06"], "nearest_slab_atoms_ang": ["Al -4.26 -2.46 -2.46", "Al 4.27 -2.46 -2.46", "Al 0.01 4.93 -2.46", "Al -2.86 0.02 -2.41", "Al 1.45 2.47 -2.41", "Al 1.42 -2.48 -2.41", "Al -1.41 -2.48 -2.42", "Al 2.86 0.02 -2.41", "Al -1.44 2.47 -2.42", "Al 0.00 0.00 -2.37"]}, "heaped": {"shape": "three-dimensional", "raised_atoms": 1, "distances_between_neighbours_ang": [2.94, 2.96, 2.96, 3.05, 3.05, 3.08, 3.08, 3.17, 3.18, 3.26], "each_atom's_nearest_in_the_slab_ang": ["Al 2.86, Al 2.92, Al 2.92", "Al 2.78, Al 2.93, Al 3.04", "Al 2.86, Al 2.92, Al 2.92", "Al 3.63", "Al 2.78, Al 2.94, Al 2.95", "Al 2.78, Al 2.93, Al 3.04"], "heights_over_the_clean_slab's_highest_atom_but_H_ang": [2.37, 2.38, 2.37, 3.68, 2.32, 2.38], "largest_move_of_a_slab_atom_but_H_ang": 0.15, "atoms'_Hirshfeld_moments_muB": [0.0, 0.0, 0.0, 0.0, 0.0, 0.0], "moment_of_the_cell_muB": 0.0, "work_function_eV": 3.47, "binding_within_the_cluster_lifted_off_and_frozen_eV": 2.36, "binding_of_that_frozen_cluster_to_the_slab_eV": 6.91, "distance_to_its_periodic_image_ang": 6.0, "atoms_from_its_middle_ang": ["Mg -2.02 1.87 -0.21", "Mg 2.64 -0.36 -0.20", "Mg 0.61 -2.68 -0.21", "Mg 0.01 0.00 1.09", "Mg -2.25 -1.30 -0.26", "Mg 1.01 2.46 -0.20"], "nearest_slab_atoms_ang": ["Al 2.24 2.91 -2.66", "Al 3.64 0.48 -2.65", "Al -3.56 -2.06 -2.60", "Al -0.70 -2.02 -2.66", "Al -2.09 0.40 -2.66", "Al -3.49 2.89 -2.52", "Al 0.76 -4.47 -2.51", "Al -0.65 2.89 -2.58", "Al 2.18 -2.01 -2.58", "Al 0.73 0.42 -2.44"]}}, "lone_adatom": {"binding_against_the_free_atom_eV": {"r²SCAN+rVV10": 1.23, "RPBE": 0.81, "PBEsol": 1.2}, "in_r²SCAN+rVV10": {"each_atom's_nearest_in_the_slab_ang": ["Al 2.84, Al 2.85, Al 2.85"], "heights_over_the_clean_slab's_highest_atom_but_H_ang": [2.28], "largest_move_of_a_slab_atom_but_H_ang": 0.06, "atoms'_Hirshfeld_moments_muB": [0.0], "moment_of_the_cell_muB": 0.0, "work_function_eV": 3.83}}, "free_atom's_unpaired_electrons": {"r²SCAN+rVV10": 0.0, "RPBE": 0.0, "PBEsol": 0.0}, "bulk_metal_cohesive_energy_eV": {"r²SCAN+rVV10": 1.82, "RPBE": 1.33, "PBEsol": 1.72}, "clean_slab_in_r²SCAN+rVV10": {"work_function_eV": 4.14}, "other_runs": "Those of the lone adatom, the clean slab and the other references are in this pair's record of two atoms, and each smaller cluster's in its own.", "run_times": ["search for a cluster's structures on the learned potential PET-MAD-S v1.6.0 (70 atoms): 594 s on 8 vCPUs (AMD EPYC).", "search for a cluster's structures on the learned potential PET-OMat-S v1.0.0 (70 atoms): 181 s on 8 vCPUs (Intel Xeon).", "r²SCAN+rVV10 points of a first look at a cluster (first steps chosen on PET-MAD-S v1.6.0, corrected to them), in the DFT code, 7 runs (70 atoms): 16 to 20 s each on one H100.", "r²SCAN+rVV10 points of a first look at a cluster (first steps chosen on PET-OMat-S v1.0.0, corrected to them), in the DFT code, 6 runs (70 atoms): 15 to 20 s each on one H100.", "r²SCAN+rVV10 points that relax a cluster, with the search for lower states (first steps chosen on PET-OMat-S v1.0.0, corrected to them), in the DFT code, 3 runs (70 atoms): 21 to 25 s each on one H100.", "r²SCAN+rVV10 points that relax a cluster, with the search for lower states (first steps chosen on PET-MAD-S v1.6.0, corrected to them), in the DFT code (70 atoms): 27 s on one H100.", "RPBE points that relax a cluster, with the search for lower states (first steps chosen on PET-MAD-S v1.6.0, corrected to them), in the DFT code (70 atoms): 29 s on one H100.", "PBEsol points that relax a cluster, with the search for lower states (first steps chosen on PET-MAD-S v1.6.0, corrected to them), in the DFT code (70 atoms): 20 s on one H100.", "r²SCAN+rVV10 single points of a cluster lifted off its slab, with the search for lower states, in the DFT code, 2 runs (6 atoms): 12 to 18 s each on one H100.", "RPBE points that relax a cluster, with the search for lower states (first steps chosen on PET-OMat-S v1.0.0, corrected to them), in the DFT code (70 atoms): 25 s on one H100.", "PBEsol points that relax a cluster, with the search for lower states (first steps chosen on PET-OMat-S v1.0.0, corrected to them), in the DFT code (70 atoms): 20 s on one H100."]}